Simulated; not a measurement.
{"formula": "Cs2Ba(O2)2", "space_group": "I-42d", "property": "band gap", "method": {"name": "HSE06, without phonons or spin–orbit coupling, but for the values that name the coupling", "program": "dft", "known_error": "In our tests on crystals other than halides to which it gave 4 to 6 eV, HSE06 missed 14 measured band gaps by 0.4 eV on average, nearly always too narrow, and 28 edges of absorption by as much, either way."}, "notes": ["HSE06's band edges were sought on its k-mesh, at points where the ground state's bands lie at or near their edges, and where its own levels pointed to a narrower gap. So a place that symmetry doesn't fix is usually taken from those bands, and is only rough.", "Coordinates of k are in the reciprocal axes of the conventional cell."], "structure": {"cell": {"a": 9.435, "c": 7.206}, "sites": [["Cs", "8d", 0.3533, 0.25, 0.125], ["Ba", "4a", 0, 0, 0], ["O", "16e", 0.0556, 0.2211, 0.222]], "relaxed_in": "r²SCAN", "starting_structure": "a guess, made by putting other elements into another crystal's structure, and relaxing or resizing it with learned potentials"}, "values": {"band_gap_eV": 4.12, "gap_type": "indirect", "valence_top_at": "near k = (0.4, 0, 0)", "conduction_bottom_at": "near k = (0.04, 0.04, 0.43)", "least_direct_gap_eV": 4.22, "least_direct_gap_at": "near k = (0, 0, 0.4)", "band_gap_with_spin_orbit_eV": 4.11}, "ground_state": {"method": "r²SCAN", "program": "dft", "energy_above_hull_meV_per_atom": 0, "band_gap_eV": 2.99, "magnetic_order": "none"}, "notes_on_the_results": {"notes": ["The gap with spin–orbit coupling is HSE06's, less the 0.01 eV that the coupling takes from the gap in r²SCAN on this structure."]}, "run_times": {"this_property": ["HSE06 single point with band energies (14 atoms, 45 k-points, bands at 7 k-points): 37 s on 16 vCPUs (AMD EPYC).", "r²SCAN+SOC single point with band energies (14 atoms, 32 k-points, with a search for the band edges over many further k-points): 38 s on 16 vCPUs (AMD EPYC).", "Together these used 20 vCPU-minutes.", "Of these, the runs added for a study of the band edges with spin–orbit coupling (methods run: r²SCAN+SOC) used 10 vCPU-minutes.", "A calculation may also rest on runs that weren't added for it."]}}